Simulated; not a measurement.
{"property": "segregation of a dopant, solute or vacancy to a planar fault", "host": "ZnTe", "host_structure": "zinc-blende", "fault": "intrinsic stacking fault on (1 1 1)", "guest": "Fe on a site of Zn, at a charge of +1", "series": ["Guests on sites of Zn at the intrinsic stacking fault on (1 1 1) in zinc-blende ZnTe"], "definition": "A segregation energy is that of the cell with the guest at a site, less that with it at the reference, 13.7 Å from the fault's middle. A negative one means that the fault binds the guest. The cell has a uniform background of opposite charge, and no free carriers. The record is for this charge alone, which needn't be the stable one. The fault is polar: in r²SCAN an electron's potential energy steps by −0.018 eV across it, as the height rises towards the cation face. So a positive guest lies 0.018 eV higher anywhere above the fault, until free carriers screen the step. Its energies are shifted to count from the crystal on the other side, with the repeated cell's own field taken out. Every method takes r²SCAN's step, so they agree more than they otherwise would.", "method": "r²SCAN, with plane waves and PAW, in a fixed periodic cell of 192 sites, in which the faults lie 28 Å apart and the guest 15.0 Å from its images. The learned potential PET-MAD, which knows no charge, relaxed 20 starts, with the guest or its neighbours pushed off each site. r²SCAN relaxed every atom, from each ideal site, shaken and without symmetry. The plane waves faded out smoothly about a cutoff of 510 eV, with Gaussian smearing of 0.01 eV, and energies are taken to zero width. The k-mesh was 2×2×1, shifted off Γ. The DFT code's search for lower electronic states ran on each final structure, and included magnetic ones. HSE06 and PBEsol repeated the main sites as single points on r²SCAN's structures, at 390 and 390 eV. The structures were scaled by 0.992 for PBEsol, which brings the pure host to that functional's own volume. There is no spin–orbit coupling, and no vibration or temperature. Neighbours are listed out to 3.23 Å, or to 1.22 times the nearest one's distance if that is more.", "known_errors": "No segregation energy has been checked against a measurement. Wider or longer cells moved ten guests' energies by 0.003 eV (3%) on average, and at most by 0.019. A search with about three times the starts, and harder shakes, changed one of 32 cases drawn at random by over 0.01 eV: an interstitial H, by 0.08. None of those guests had a lone pair.", "segregation_energy_on_the_site_nearest_the_fault's_middle_eV": {"r2SCAN": 0.0, "HSE06": 0.0, "PBEsol": 0.0}, "agreement": "Every method is within 0.01 of zero.", "lowest_site_near_the_fault": {"height_ang": -3.1, "segregation_energy_eV": {"r2SCAN": -0.007, "HSE06": -0.005, "PBEsol": -0.01}}, "sites": [{"height_ang": 0.45, "segregation_energy_eV": {"r2SCAN": 0.0, "HSE06": 0.0, "PBEsol": 0.0}, "r2SCAN": {"without_the_guest": {"stacking": "hexagonal", "neighbours_ang": "4 Te at 2.652", "bader_charge_e": 0.61}, "neighbours_ang": "1 Te at 2.617, 3 Te at 2.623", "move_off_the_site_ang": 0.0, "bader_charge_e": 0.85, "moment_muB": 3.68, "gap_on_a_mesh_that_misses_the_band_edges_eV": 0.54}}, {"height_ang": -3.1, "segregation_energy_eV": {"r2SCAN": -0.007, "HSE06": -0.005, "PBEsol": -0.01}, "r2SCAN": {"without_the_guest": {"stacking": "hexagonal", "neighbours_ang": "3 Te at 2.649, 1 Te at 2.656", "bader_charge_e": 0.61}, "neighbours_ang": "1 Te at 2.615, 3 Te at 2.622", "move_off_the_site_ang": 0.01, "bader_charge_e": 0.84, "moment_muB": 3.68, "gap_on_a_mesh_that_misses_the_band_edges_eV": 0.55}}, {"height_ang": 3.99, "segregation_energy_eV": {"r2SCAN": 0.016}, "r2SCAN": {"without_the_guest": {"stacking": "cubic", "neighbours_ang": "4 Te at 2.648", "bader_charge_e": 0.61}, "neighbours_ang": "4 Te at 2.620", "move_off_the_site_ang": 0.01, "bader_charge_e": 0.85, "moment_muB": 3.68, "gap_on_a_mesh_that_misses_the_band_edges_eV": 0.53}}, {"height_ang": 11.05, "segregation_energy_eV": {"r2SCAN": 0.018}, "r2SCAN": {"without_the_guest": {"stacking": "cubic", "neighbours_ang": "4 Te at 2.648", "bader_charge_e": 0.61}, "neighbours_ang": "4 Te at 2.618", "move_off_the_site_ang": 0.0, "bader_charge_e": 0.84, "moment_muB": 3.68, "gap_on_a_mesh_that_misses_the_band_edges_eV": 0.51}}, {"height_ang": -13.7, "role": "the reference", "stands_at_eV": 0.0, "r2SCAN": {"without_the_guest": {"stacking": "cubic", "neighbours_ang": "4 Te at 2.648", "bader_charge_e": 0.61}, "neighbours_ang": "4 Te at 2.618", "move_off_the_site_ang": 0.0, "bader_charge_e": 0.84, "moment_muB": 3.68, "gap_on_a_mesh_that_misses_the_band_edges_eV": 0.51}}], "clean_fault_r2SCAN": {"energy_mJ_per_m2": 22.3, "expansion_along_the_normal_ang": 0.034, "volume_for_each_site_ang3": 28.61}, "perfect_crystal_r2SCAN": {"space_group": "F-43m (216)", "unstrained_cell_to_which_the_indices_refer": {"a_ang": 6.114, "b_ang": 6.114, "c_ang": 6.114, "alpha": 90.0, "beta": 90.0, "gamma": 90.0}, "bulk_modulus_at_fixed_shape_and_sites_GPa": 50, "unstrained_gap_eV": 1.8}, "structures_r2SCAN": {"about": "The atoms are those nearest the guest, in Å from it, with z along the fault's normal.", "cell_ang": [[12.97, -7.488, 0.0], [0.0, 14.977, 0.0], [0.0, 0.0, 28.275]], "at_a_height_of_0.45_ang": ["Fe 0.000 0.000 0.000", "Te 0.000 0.000 2.617", "Te -2.140 -1.235 -0.881", "Te 0.000 2.471 -0.880", "Te 2.140 -1.235 -0.880", "Zn 2.194 3.754 0.021", "Zn 4.348 0.024 0.022", "Zn -2.153 -3.777 0.022", "Zn 2.153 -3.777 0.021", "Zn -4.348 0.024 0.021", "Zn -2.194 3.754 0.021", "Zn -2.191 -1.265 3.554", "Zn 0.000 2.531 3.554", "Zn 2.191 -1.265 3.554", "Zn -2.160 -1.247 -3.584", "Zn 0.000 2.494 -3.583", "Zn 2.160 -1.247 -3.584", "Te 0.000 0.000 -4.449"], "at_the_reference": ["Fe 0.000 0.000 0.000", "Te 0.000 0.000 2.616", "Te 2.138 1.235 -0.874", "Te 0.000 -2.469 -0.874", "Te -2.138 1.234 -0.875", "Zn -2.194 -3.752 0.017", "Zn -4.346 -0.023 0.017", "Zn -2.153 3.776 0.018", "Zn 2.153 3.777 0.018", "Zn 4.347 -0.023 0.018", "Zn 2.194 -3.752 0.018", "Zn 2.154 1.243 -3.569", "Zn 0.000 -2.486 -3.569", "Zn -2.192 -1.266 3.539", "Zn 2.193 -1.265 3.539", "Zn 0.000 2.532 3.539", "Zn -2.153 1.243 -3.570"]}, "run_times": ["r²SCAN relaxation of the perfect crystal, in the DFT code (2 atoms): 9 s on 8 vCPUs (AMD EPYC).", "r²SCAN relaxation of a fault, with single points of it and of the perfect crystal, in the DFT code, 2 runs (16 to 28 atoms): 59 to 115 s each on 16 vCPUs (AMD EPYC).", "a search of a guest's sites and forms on the learned potential PET-MAD (192 atoms): 64 s on 16 vCPUs (Intel Xeon).", "r²SCAN runs of the wide cell without a guest, in the DFT code, 2 runs (192 atoms): 211 to 347 s each on 16 vCPUs (Intel Xeon).", "r²SCAN relaxation and single point of a guest at one site, in the DFT code, 5 runs (192 atoms): 1,187 to 2,497 s each on 16 vCPUs (AMD EPYC, Intel Xeon).", "HSE06 single points on r²SCAN's structures, in the DFT code (192 atoms): 323 s on one H100.", "PBEsol search for the perfect crystal's volume, in the DFT code (2 atoms): 5 s on 8 vCPUs (AMD EPYC).", "PBEsol single points on r²SCAN's structures, in the DFT code, 3 runs (192 atoms): 376 to 610 s each on 16 vCPUs (AMD EPYC)."]}